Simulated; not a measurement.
{"formula": "CmZnSbO", "space_group": "P4/nmm", "property": "Bader charges", "method": {"name": "r²SCAN, with Bader's analysis of the density", "program": "our DFT code", "known_error": "In our tests on over 100 crystals, our DFT code's and VASP's mean charges of an element differed by 0.01 e in the median, and by about 0.3 e at most, in perchlorates, where our DFT code's match a calculation with all the electrons."}, "notes": ["A Bader charge is not an oxidation state: in a salt it's usually smaller, and in an alloy it also counts how the atoms share the space.", "Our own script averages the atoms' charges, and gives any maximum of the density on a bond between two like atoms of a non-metal or metalloid to those atoms.", "The values leave out spin–orbit coupling.", "The remaining notes are on the crystal's structure and ground state.", "Nearly all the compounds of Cm from which the hull is built are copies of like elements' compounds, so a missing competing phase is likelier than usual.", "The ground state's two gaps alone don't show whether spin–orbit coupling has inverted the bands.", "With spin–orbit coupling a gap in r²SCAN is usually too narrow, unless the bands are inverted, so it needn't be nearer the real one than the gap without.", "r²SCAN can choose the wrong magnetic order, or give one to a crystal that really has none."], "caution": "The crystal's structure or ground state is in some doubt; see the notes after the results.", "structure": {"origin_choice": 2, "cell": {"a": 4.129, "c": 9.503}, "sites": [["Cm", "2c", 0.25, 0.25, 0.3824], ["Zn", "2a", 0.75, 0.25, 0], ["Sb", "2c", 0.25, 0.25, 0.8161], ["O", "2b", 0.75, 0.25, 0.5]], "relaxed_in": "r²SCAN", "starting_structure": "a guess, made by putting other elements into another crystal's structure, with its cell estimated from like compounds, by learned potentials and a fit to DFT's volumes"}, "values": {"mean_charges_e": {"Cm": 1.95, "Zn": 0.35, "Sb": -0.96, "O": -1.35}, "mean_basin_volumes_Å3": {"Cm": 19.2, "Zn": 15.5, "Sb": 33.5, "O": 12.8}}, "ground_state": {"method": "r²SCAN", "program": "our DFT code", "energy_above_hull_meV_per_atom": 0, "magnetic_order": "antiferromagnetic"}, "notes_on_the_results": {"notes": ["The remaining notes are on the crystal's structure and ground state.", "In r²SCAN, a gap as narrow as this crystal's is often half the real one, or less."]}, "run_times": {"this_property": ["Our DFT code, r²SCAN single point with Bader charges (8 atoms, 256 k-points, spin-polarised): 84 s on 4 vCPUs (Intel Xeon)."]}}